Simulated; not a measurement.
{"formula": "Cs2BeS2", "space_group": "P2_1/c", "property": "band gap", "method": {"name": "HSE06, without phonons or spin–orbit coupling, but for the values that name the coupling", "program": "dft", "known_error": "In our tests on 150 semiconductors to which it gave 1 to 4 eV, HSE06 missed the measured gap by 0.3 eV on average, and was up to about 1 eV too narrow in ionic ones."}, "notes": ["Coordinates of k are in the reciprocal axes of the conventional cell."], "caution": "The crystal's structure or ground state is in some doubt; see the notes after the results.", "structure": {"cell": {"a": 9.32, "b": 7.033, "c": 13.176, "beta": 132.19}, "sites": [["Cs", "4e", 0.0224, 0.1804, 0.3826], ["Cs", "4e", 0.358, 0.1052, 0.2651], ["Be", "4e", 0.359, 0.5719, 0.4787], ["S", "4e", 0.1444, 0.6883, 0.4516], ["S", "4e", 0.4835, 0.6613, 0.4056]], "relaxed_in": "r²SCAN+rVV10", "starting_structure": "a guess, made by putting other elements into another crystal's structure, and relaxing or resizing it with learned potentials"}, "values": {"band_gap_eV": 3.85, "gap_type": "indirect", "valence_top_at": "zone-boundary point k = (0.5, 0, 0)", "conduction_bottom_at": "Γ", "least_direct_gap_eV": 3.98, "least_direct_gap_at": "Γ", "band_gap_with_spin_orbit_eV": 3.85}, "ground_state": {"method": "r²SCAN+rVV10", "program": "dft", "energy_above_hull_meV_per_atom": 0, "band_gap_eV": 3.28, "magnetic_order": "none"}, "notes_on_the_results": {"notes": ["Spin–orbit coupling doesn't change the gap in r²SCAN on this structure, and so is taken not to change HSE06's.", "The remaining notes are on the crystal's structure and ground state.", "Learned potentials relaxed some other structures of this formula and put them higher, and DFT didn't calculate them, so one may still be lower."]}, "run_times": {"this_property": ["HSE06 single point with band energies (20 atoms, 12 k-points, bands at 7 k-points): 29 s on 16 vCPUs (Intel Xeon).", "r²SCAN single point (20 atoms, 18 k-points): 17 s on 4 vCPUs (Intel Xeon).", "r²SCAN single point (20 atoms, 72 k-points): 20 s on 16 vCPUs (Intel Xeon).", "r²SCAN single point with band energies, 3 runs (20 atoms, 18 k-points): from 10 s (bands at 11 k-points) to 28 s (bands at 69 k-points) on 16 vCPUs (Intel Xeon), summing to 54 s.", "r²SCAN+SOC single point with band energies (20 atoms, 18 k-points, with a search for the band edges over many further k-points): 44 s on 16 vCPUs (Intel Xeon).", "Together these used 40 vCPU-minutes.", "Of these, the runs added for a study of the band edges with spin–orbit coupling (methods run: r²SCAN, r²SCAN+SOC) used 33 vCPU-minutes.", "A calculation may also rest on runs that weren't added for it."]}}